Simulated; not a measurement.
{"series": "Thermal ALD on C54-TiSi₂(131) with SiHCl3 and then H2", "what_changes": "the metal's precursor", "about": "These values are gathered from the members' own records, and the series may have further members that aren't given here. A pair of members is compared in the methods that have both. The methods disagree on it if two put it in opposite orders, each by more than any stated margin, and it's otherwise too close to tell if one is within that margin. Signs are counted likewise. A percentage is null where the mean size is within the margin. Agreement between methods doesn't show that they're right.", "quantities": [{"quantity": "the lowest temperature at which the film grows, limited or not, in K", "methods_and_checks": ["Our own mean-field simulations of thermal ALD on one face of the film, every 25 °C from 50 to 650 °C, with rate constants from plane-wave DFT: rev-vdW-DF2's structures and vibrations, and each functional's single points. The model has only the film's own surface and buries free carbon only where a quantity says so, so it can miss the decomposition that ends a real window. It assumes that by-products never return, so that an uphill cycle can run, that a dose of Si or B limits itself, and that just one layer of a compound film can react in a cycle, and mixes freely. It also assumes that H and a co-reactant's own species don't crowd the precursor's, though in DFT's layers they do. Many windows rest on that, so a note gives rev-vdW-DF2's value with shared crowding where it differs. Each cycle has its own list of steps, whose choice can change a carbon-bearing precursor's growth hundreds of times, and decide whether there is any. A full layer can jam, since a step's products need their whole size in it, which can give a false lack of growth. Growth can be very sensitive to those sizes: making one residue 7% smaller cut one cycle's a hundredfold, and giving fragments that differ only in H their own sizes, in place of one, moved some onsets by over 200 K, in several functionals alike. Growth counts as the film's where it's near its composition, the precursor doesn't go on depositing with its residues, and no one foreign solid stays favoured, with over one atom a nm² of its foreign elements on the face, through all the doses (in unlimited growth, the precursor's) of the last cycle, or of most of the last ones where they swing. One usually is after some dose, so a real film may be impure. Growth doesn't count as self-limited where a longer dose of the precursor, or of a co-reactant with Al or Zn, was found to raise the deposit steeply, to several layers. All four functionals put every checked deposition from a halide, a carbonyl or RuO4 too far uphill, by about half of its enthalpy's mean size, so a lack of growth, or etching, may be false even where they agree. This model missed our pass mark against published processes (70% of each outcome right, and temperatures within 50 K, better than guessing their median and 75% in order). So did an earlier version, whose cases guided its changes. It ran at its own doses, on flat faces, and is fitted to no case, but wasn't built blind to any. Growth counted, self-limited or not, at any temperature that the paper tried, unless one foreign solid stayed favoured. The figures are rev-vdW-DF2's. Its new cases are too few for a pass. Of 6 processes that grew the metal, it grew it in 3, but all of those are just old cases with one more dose. In 6 that grew an oxide or a nitride, it grew no metal, but nothing else either. For 7 precursors, its temperatures of decomposition were a mean 219 K from the published ones (42% of the absolute temperature; +162 K with its sign), or 120 K (23%; +40 K) if their carbon can become graphite, against 85 K for guessing their median. Many of the published ones are only upper bounds, and one is disputed. On the old cases, which are no test of the changes, it grew the metal in 19 of the 24 that did (RPBE in 4, and rev-vdW-DF2 in 2 if every adsorbate crowds every other), and wrongly in 3 of the 11 that didn't. It was off by 78 K (16%; +58 K) in 18 lowest reported temperatures of growth, against 47 K for guessing, and by 267 K (50%; +255 K) in 8 of decomposition, or 126 K (24%; +37 K) with graphite, against 86 K. Temperatures outside 50 to 650 °C count as those ends, and without graphite 9 of the 15 precursors didn't decompose below 650 °C. Most of the processes that grew the metal burn the ligands of Ru, Rh or Ir, and none confirms the model's growth from a chloride, or of a silicide or an aluminide. The model also missed our pass mark on published processes for Co, Cu, Ni, Pt, W and four nitrides, with no silicide or aluminide among them. They were listed beforehand, but the model was then changed after runs on closely related cycles, and a few weren't calculated. In rev-vdW-DF2 it grew the metal in 13 of 15 that did (7 if every adsorbate crowds every other, and 4 in RPBE), though two of those were only a Cu precursor's own decomposition. The count stayed at 13 until more of nitrogen's steps were added, which made it 14, but that came after these results had been seen, so the gain is no test. It grew the metal in just 2 of 12 more that had been set aside as poorer tests. It grew a conducting nitride in 2 of 10 that did, and only from 450 °C. Of 28 that gave an oxide, another nitride or nothing, it wrongly grew the conductor in 11 (4 with that crowding), and nothing in 14. With O₂ or O₃ as the only co-reactant, all 12 processes of Co, Cu, Ni and W really gave oxides, but it gave the metal in 7. It was off by a mean 122 K (23% of the absolute temperature; +89 K with its sign) in 11 lowest reported temperatures of growth, most of all on the nitrides, against 79 K for guessing their median. In 11 temperatures of decomposition, many only bounds and none on Cu or Ni, it was off by 264 K (51%; +264 K), or 135 K (26%; +84 K) with graphite, against 66 K. Those figures count as 650 °C the 2 that didn't grow below that, and the 7 that didn't decompose (1 with graphite)."], "members": [{"member": "Ti(C6H6)2", "note": "None up to 923 K in optB88-vdW and RPBE. With shared crowding, 873 K. The cycles already deposit from 573 K in rev-vdW-DF2 (solid TiC) and 573 K in r²SCAN+rVV10 (solid SiC), and only the favouring of that solid keeps this from counting. How much of it would form wasn't calculated. At 375 °C rev-vdW-DF2 favours solid C after Ti(C6H6)2, by 0.79 eV an atom; and C after SiHCl3, by 0.77 eV an atom. The model keeps such atoms on top, for another dose to remove, so a real film may be less pure, or that solid. The precursor's carbon has no sink in the model's main runs, so any that stays shuts the face, and limits the growth by assumption. A lack of deposition by the precursor alone, or a window's upper end, is therefore no sign that it's stable. In the other limit, if its carbon can also become graphite with no barrier, which may be too easy, the precursor alone first goes on depositing at 325 °C in rev-vdW-DF2. Up to 400 °C the film is etched as TiCl4 in only some functionals (350 to 400 °C in optB88-vdW), so that may be their error. Whether the film grows up to 400 °C in rev-vdW-DF2 is reversed if a metal atom can join or leave the film with one halogen, as at a kink.", "rev-vdW-DF2": 623.0, "r²SCAN+rVV10": 623.0}, {"member": "Ti(CH3)2Cp2", "note": "None up to 923 K in rev-vdW-DF2 and optB88-vdW. With shared crowding, 898 K. The cycles already deposit from 648 K in r²SCAN+rVV10 (solid SiC) and 773 K in RPBE (solid SiC), and only the favouring of that solid keeps this from counting. How much of it would form wasn't calculated. The precursor's carbon has no sink in the model's main runs, so any that stays shuts the face, and limits the growth by assumption. A lack of deposition by the precursor alone, or a window's upper end, is therefore no sign that it's stable. In the other limit, if its carbon can also become graphite with no barrier, which may be too easy, the precursor alone first goes on depositing at 375 °C in rev-vdW-DF2. At 375 °C in rev-vdW-DF2; 350 to 375 °C in optB88-vdW the cycles don't settle, but swing, and their mean is given. Such swings need the model's uniform layer, and may not be real. Up to 400 °C the film is etched as TiCl4 in only some functionals (350 °C in rev-vdW-DF2; 300 to 400 °C in optB88-vdW), so that may be their error.", "r²SCAN+rVV10": 723.0, "RPBE": 798.0}, {"member": "Ti(CH3)Cl3", "note": "None up to 923 K in RPBE. With shared crowding, none. The cycles already deposit from 573 K in RPBE (solid C), and only the favouring of that solid keeps this from counting. How much of it would form wasn't calculated. At 300 °C rev-vdW-DF2 favours solid C after Ti(CH3)Cl3, by 1.02 eV an atom; and C after SiHCl3, by 0.69 eV an atom. The model keeps such atoms on top, for another dose to remove, so a real film may be less pure, or that solid. Any metal from the precursor by itself grows at this compound face's rates, though it would soon cover the face, so such growth may be false. The precursor's carbon has no sink in the model's main runs, so any that stays shuts the face, and limits the growth by assumption. A lack of deposition by the precursor alone, or a window's upper end, is therefore no sign that it's stable. In the other limit, if its carbon can also become graphite with no barrier, which may be too easy, the precursor alone first goes on depositing at 275 °C in rev-vdW-DF2. TiCl3 leaves as fast as its vapour pressure in the model allows at 175 to 225 °C in rev-vdW-DF2; 200 to 250 °C in r²SCAN+rVV10; 225 to 250 °C in optB88-vdW. That rate is an upper bound, and the pressure can be several powers of ten off, so any etching, onset or end of growth there is unsure. Growth counts as self-limited at 375 to 450 °C in optB88-vdW, though it's unlimited at a lower temperature. Only thresholds tell the two apart, so it may still rise in step with the dose. At 225 °C in rev-vdW-DF2; 250 °C in r²SCAN+rVV10; 250 °C in optB88-vdW the cycles don't settle, but swing, and their mean is given. Such swings need the model's uniform layer, and may not be real. In rev-vdW-DF2 at 350 to 400 °C a dose converts or removes nearly all of the main solid in the one layer within reach, so with a deeper reach it might go on.", "rev-vdW-DF2": 523.0, "r²SCAN+rVV10": 548.0, "optB88-vdW": 548.0}, {"member": "Ti(CH3CH(CH3)O)4", "note": "None up to 923 K in rev-vdW-DF2, r²SCAN+rVV10 and optB88-vdW. With shared crowding, 848 K. Any metal from the precursor by itself grows at this compound face's rates, though it would soon cover the face, so such growth may be false. The precursor's carbon has no sink in the model's main runs, so any that stays shuts the face, and limits the growth by assumption. A lack of deposition by the precursor alone, or a window's upper end, is therefore no sign that it's stable. In the other limit, if its carbon can also become graphite with no barrier, which may be too easy, the precursor alone first goes on depositing at 300 °C in rev-vdW-DF2. Up to 400 °C the film is etched as TiCl4 in only some functionals (350 to 400 °C in rev-vdW-DF2; 300 to 400 °C in optB88-vdW), so that may be their error. Near or below the simulated amounts of O*, DFT's layers rebuild the face or react, so their saturation is unsure, and a real face may go on reacting.", "RPBE": 848.0}, {"member": "Ti(N(CH3)2)2Cl2", "note": "None up to 923 K in rev-vdW-DF2, r²SCAN+rVV10, optB88-vdW and RPBE. With shared crowding, 723 K. The cycles already deposit from 698 K in r²SCAN+rVV10 (solid Si3N4), and only the favouring of that solid keeps this from counting. How much of it would form wasn't calculated. Any metal from the precursor by itself grows at this compound face's rates, though it would soon cover the face, so such growth may be false. The precursor's carbon has no sink in the model's main runs, so any that stays shuts the face, and limits the growth by assumption. A lack of deposition by the precursor alone, or a window's upper end, is therefore no sign that it's stable. In the other limit, if its carbon can also become graphite with no barrier, which may be too easy, the precursor alone first goes on depositing at 500 °C in rev-vdW-DF2. Up to 400 °C the film is etched as TiCl4 in only some functionals (350 to 400 °C in rev-vdW-DF2; 325 to 400 °C in optB88-vdW), so that may be their error."}, {"member": "Ti(N(CH3)2)3Cp", "note": "None up to 923 K in rev-vdW-DF2, r²SCAN+rVV10, optB88-vdW and RPBE. The cycles already deposit from 748 K in r²SCAN+rVV10 (solid Si3N4), and only the favouring of that solid keeps this from counting. How much of it would form wasn't calculated. As the precursor lands, a ligand already lets go of much of its hold on the metal, so its binding includes that, and its first barriers aren't those of the whole molecule. Whether a search finds such a form is partly chance, and can make similar precursors' binding differ by over 2 eV. The precursor's carbon has no sink in the model's main runs, so any that stays shuts the face, and limits the growth by assumption. A lack of deposition by the precursor alone, or a window's upper end, is therefore no sign that it's stable. In the other limit, if its carbon can also become graphite with no barrier, which may be too easy, the precursor alone first goes on depositing at 400 °C in rev-vdW-DF2. Up to 400 °C the film is etched as TiCl4 in only some functionals (350 to 400 °C in rev-vdW-DF2; 300 to 400 °C in optB88-vdW), so that may be their error. Near or below the simulated amounts of N*, DFT's layers rebuild the face or react, so their saturation is unsure, and a real face may go on reacting."}, {"member": "Ti(N(CH3)2)4", "note": "None up to 923 K in rev-vdW-DF2, r²SCAN+rVV10, optB88-vdW and RPBE. With shared crowding, 873 K. The cycles already deposit from 648 K in rev-vdW-DF2 (solid TiN) and 773 K in r²SCAN+rVV10 (solid TiN), and only the favouring of that solid keeps this from counting. How much of it would form wasn't calculated. The precursor's carbon has no sink in the model's main runs, so any that stays shuts the face, and limits the growth by assumption. A lack of deposition by the precursor alone, or a window's upper end, is therefore no sign that it's stable. In the other limit, if its carbon can also become graphite with no barrier, which may be too easy, the precursor alone first goes on depositing at 375 °C in rev-vdW-DF2. Up to 400 °C the film is etched as TiCl4 in only some functionals (350 °C in rev-vdW-DF2; 300 to 400 °C in optB88-vdW), so that may be their error. Near or below the simulated amounts of N*, DFT's layers rebuild the face or react, so their saturation is unsure, and a real face may go on reacting."}, {"member": "TiBr4", "note": "None up to 923 K in rev-vdW-DF2, r²SCAN+rVV10, optB88-vdW and RPBE. With shared crowding, 623 K. "}, {"member": "TiCl4", "note": "None up to 923 K in rev-vdW-DF2, r²SCAN+rVV10, optB88-vdW and RPBE. TiCl3 leaves as fast as its vapour pressure in the model allows at 200 °C in r²SCAN+rVV10. That rate is an upper bound, and the pressure can be several powers of ten off, so any etching, onset or end of growth there is unsure."}, {"member": "TiCpCl3", "note": "None up to 923 K in rev-vdW-DF2 and optB88-vdW. The cycles already deposit from 723 K in RPBE (solid SiC), and only the favouring of that solid keeps this from counting. How much of it would form wasn't calculated. The precursor's carbon has no sink in the model's main runs, so any that stays shuts the face, and limits the growth by assumption. A lack of deposition by the precursor alone, or a window's upper end, is therefore no sign that it's stable. In the other limit, if its carbon can also become graphite with no barrier, which may be too easy, the precursor alone first goes on depositing at 425 °C in rev-vdW-DF2. Up to 400 °C the film is etched as TiCl4 in only some functionals (400 °C in rev-vdW-DF2; 300 to 325 and 375 to 400 °C in optB88-vdW), so that may be their error.", "r²SCAN+rVV10": 723.0, "RPBE": 773.0}, {"member": "TiF4", "note": "None up to 923 K in rev-vdW-DF2, r²SCAN+rVV10, optB88-vdW and RPBE. TiF3 leaves as fast as its vapour pressure in the model allows at 275 to 300 °C in rev-vdW-DF2; 375 to 475 °C in r²SCAN+rVV10; 325 to 400 °C in optB88-vdW. That rate is an upper bound, and the pressure can be several powers of ten off, so any etching, onset or end of growth there is unsure. Up to 400 °C the film is etched as TiCl4 in only some functionals (350 to 400 °C in rev-vdW-DF2; 300 to 400 °C in optB88-vdW; 350 to 400 °C in RPBE), so that may be their error."}, {"member": "TiI4", "note": "None up to 923 K in optB88-vdW and RPBE. With shared crowding, 623 K. TiI3 (which is assumed to be as volatile as TiBr3) leaves as fast as its vapour pressure in the model allows at 200 °C in optB88-vdW. That rate is an upper bound, and the pressure can be several powers of ten off, so any etching, onset or end of growth there is unsure. Up to 400 °C the film is etched as TiCl4 in only some functionals (400 °C in rev-vdW-DF2; 325 to 400 °C in optB88-vdW), so that may be their error. Up to 400 °C the film is etched as TiI3 (which is assumed to be as volatile as TiBr3) in only some functionals (325 to 400 °C in RPBE), so that may be their error.", "rev-vdW-DF2": 548.0, "r²SCAN+rVV10": 598.0}], "agreement": {"all methods but RPBE": {"on_each_member's_sign": {"agree": 3, "disagree": 0}, "on_each_pair's_order": {"agree": 1, "disagree": 0, "too_close_to_tell": 2}}, "all methods": {"on_each_member's_sign": {"agree": 5, "disagree": 0}, "on_each_pair's_order": {"agree": 1, "disagree": 0, "too_close_to_tell": 3}}, "rev-vdW-DF2 against r²SCAN+rVV10": {"on_each_member's_sign": {"agree": 3, "disagree": 0}, "on_each_pair's_order": {"agree": 1, "disagree": 0, "too_close_to_tell": 2}, "mean_absolute_difference_as_percent_of_the_mean_size": 4.2, "mean_absolute_difference_in_changes_between_members_as_percent_of_their_mean_size": 66.7}, "RPBE against r²SCAN+rVV10": {"on_each_member's_sign": {"agree": 2, "disagree": 0}, "on_each_pair's_order": {"agree": 0, "disagree": 0, "too_close_to_tell": 1}, "mean_difference": 62.5, "mean_absolute_difference_as_percent_of_the_mean_size": 8.6, "mean_absolute_difference_in_changes_between_members_as_percent_of_their_mean_size": null}}}, {"quantity": "the lowest temperature at which the precursor by itself goes on depositing its metal, or a carbide, nitride, oxide or phosphide of it, in K", "methods_and_checks": ["Our own mean-field simulations of thermal ALD on one face of the film, every 25 °C from 50 to 650 °C, with rate constants from plane-wave DFT: rev-vdW-DF2's structures and vibrations, and each functional's single points. The model has only the film's own surface and buries free carbon only where a quantity says so, so it can miss the decomposition that ends a real window. It assumes that by-products never return, so that an uphill cycle can run, that a dose of Si or B limits itself, and that just one layer of a compound film can react in a cycle, and mixes freely. It also assumes that H and a co-reactant's own species don't crowd the precursor's, though in DFT's layers they do. Many windows rest on that, so a note gives rev-vdW-DF2's value with shared crowding where it differs. Each cycle has its own list of steps, whose choice can change a carbon-bearing precursor's growth hundreds of times, and decide whether there is any. A full layer can jam, since a step's products need their whole size in it, which can give a false lack of growth. Growth can be very sensitive to those sizes: making one residue 7% smaller cut one cycle's a hundredfold, and giving fragments that differ only in H their own sizes, in place of one, moved some onsets by over 200 K, in several functionals alike. Growth counts as the film's where it's near its composition, the precursor doesn't go on depositing with its residues, and no one foreign solid stays favoured, with over one atom a nm² of its foreign elements on the face, through all the doses (in unlimited growth, the precursor's) of the last cycle, or of most of the last ones where they swing. One usually is after some dose, so a real film may be impure. Growth doesn't count as self-limited where a longer dose of the precursor, or of a co-reactant with Al or Zn, was found to raise the deposit steeply, to several layers. All four functionals put every checked deposition from a halide, a carbonyl or RuO4 too far uphill, by about half of its enthalpy's mean size, so a lack of growth, or etching, may be false even where they agree. This model missed our pass mark against published processes (70% of each outcome right, and temperatures within 50 K, better than guessing their median and 75% in order). So did an earlier version, whose cases guided its changes. It ran at its own doses, on flat faces, and is fitted to no case, but wasn't built blind to any. Growth counted, self-limited or not, at any temperature that the paper tried, unless one foreign solid stayed favoured. The figures are rev-vdW-DF2's. Its new cases are too few for a pass. Of 6 processes that grew the metal, it grew it in 3, but all of those are just old cases with one more dose. In 6 that grew an oxide or a nitride, it grew no metal, but nothing else either. For 7 precursors, its temperatures of decomposition were a mean 219 K from the published ones (42% of the absolute temperature; +162 K with its sign), or 120 K (23%; +40 K) if their carbon can become graphite, against 85 K for guessing their median. Many of the published ones are only upper bounds, and one is disputed. On the old cases, which are no test of the changes, it grew the metal in 19 of the 24 that did (RPBE in 4, and rev-vdW-DF2 in 2 if every adsorbate crowds every other), and wrongly in 3 of the 11 that didn't. It was off by 78 K (16%; +58 K) in 18 lowest reported temperatures of growth, against 47 K for guessing, and by 267 K (50%; +255 K) in 8 of decomposition, or 126 K (24%; +37 K) with graphite, against 86 K. Temperatures outside 50 to 650 °C count as those ends, and without graphite 9 of the 15 precursors didn't decompose below 650 °C. Most of the processes that grew the metal burn the ligands of Ru, Rh or Ir, and none confirms the model's growth from a chloride, or of a silicide or an aluminide. The model also missed our pass mark on published processes for Co, Cu, Ni, Pt, W and four nitrides, with no silicide or aluminide among them. They were listed beforehand, but the model was then changed after runs on closely related cycles, and a few weren't calculated. In rev-vdW-DF2 it grew the metal in 13 of 15 that did (7 if every adsorbate crowds every other, and 4 in RPBE), though two of those were only a Cu precursor's own decomposition. The count stayed at 13 until more of nitrogen's steps were added, which made it 14, but that came after these results had been seen, so the gain is no test. It grew the metal in just 2 of 12 more that had been set aside as poorer tests. It grew a conducting nitride in 2 of 10 that did, and only from 450 °C. Of 28 that gave an oxide, another nitride or nothing, it wrongly grew the conductor in 11 (4 with that crowding), and nothing in 14. With O₂ or O₃ as the only co-reactant, all 12 processes of Co, Cu, Ni and W really gave oxides, but it gave the metal in 7. It was off by a mean 122 K (23% of the absolute temperature; +89 K with its sign) in 11 lowest reported temperatures of growth, most of all on the nitrides, against 79 K for guessing their median. In 11 temperatures of decomposition, many only bounds and none on Cu or Ni, it was off by 264 K (51%; +264 K), or 135 K (26%; +84 K) with graphite, against 66 K. Those figures count as 650 °C the 2 that didn't grow below that, and the 7 that didn't decompose (1 with graphite)."], "members": [{"member": "Ti(C6H6)2", "note": "No temperature can be given in rev-vdW-DF2, r²SCAN+rVV10, optB88-vdW and RPBE. The precursor's carbon has no sink in the model's main runs, so any that stays shuts the face, and limits the growth by assumption. A lack of deposition by the precursor alone, or a window's upper end, is therefore no sign that it's stable. In the other limit, if its carbon can also become graphite with no barrier, which may be too easy, the precursor alone first goes on depositing at 325 °C in rev-vdW-DF2."}, {"member": "Ti(CH3)2Cp2", "note": "No temperature can be given in rev-vdW-DF2, r²SCAN+rVV10, optB88-vdW and RPBE. The precursor's carbon has no sink in the model's main runs, so any that stays shuts the face, and limits the growth by assumption. A lack of deposition by the precursor alone, or a window's upper end, is therefore no sign that it's stable. In the other limit, if its carbon can also become graphite with no barrier, which may be too easy, the precursor alone first goes on depositing at 375 °C in rev-vdW-DF2."}, {"member": "Ti(CH3)Cl3", "note": "No temperature can be given in rev-vdW-DF2 and r²SCAN+rVV10. With shared crowding, 523 K. Any metal from the precursor by itself grows at this compound face's rates, though it would soon cover the face, so such growth may be false. The precursor's carbon has no sink in the model's main runs, so any that stays shuts the face, and limits the growth by assumption. A lack of deposition by the precursor alone, or a window's upper end, is therefore no sign that it's stable. In the other limit, if its carbon can also become graphite with no barrier, which may be too easy, the precursor alone first goes on depositing at 275 °C in rev-vdW-DF2. TiCl3 leaves as fast as its vapour pressure in the model allows at 200 to 225 °C in r²SCAN+rVV10; 225 to 250 °C in optB88-vdW. That rate is an upper bound, and the pressure can be several powers of ten off, so any etching, onset or end of growth there is unsure.", "optB88-vdW": 573.0, "RPBE": 598.0}, {"member": "Ti(CH3CH(CH3)O)4", "note": "No temperature can be given in rev-vdW-DF2 and r²SCAN+rVV10. With shared crowding, 823 K. Any metal from the precursor by itself grows at this compound face's rates, though it would soon cover the face, so such growth may be false. The precursor's carbon has no sink in the model's main runs, so any that stays shuts the face, and limits the growth by assumption. A lack of deposition by the precursor alone, or a window's upper end, is therefore no sign that it's stable. In the other limit, if its carbon can also become graphite with no barrier, which may be too easy, the precursor alone first goes on depositing at 300 °C in rev-vdW-DF2. Near or below the simulated amounts of O*, DFT's layers rebuild the face or react, so their saturation is unsure, and a real face may go on reacting.", "optB88-vdW": 898.0, "RPBE": 573.0}, {"member": "Ti(N(CH3)2)2Cl2", "note": "No temperature can be given in RPBE. With shared crowding, 823 K. Any metal from the precursor by itself grows at this compound face's rates, though it would soon cover the face, so such growth may be false. The precursor's carbon has no sink in the model's main runs, so any that stays shuts the face, and limits the growth by assumption. A lack of deposition by the precursor alone, or a window's upper end, is therefore no sign that it's stable. In the other limit, if its carbon can also become graphite with no barrier, which may be too easy, the precursor alone first goes on depositing at 500 °C in rev-vdW-DF2.", "rev-vdW-DF2": 773.0, "r²SCAN+rVV10": 848.0, "optB88-vdW": 823.0}, {"member": "Ti(N(CH3)2)3Cp", "note": "No temperature can be given in rev-vdW-DF2, r²SCAN+rVV10, optB88-vdW and RPBE. As the precursor lands, a ligand already lets go of much of its hold on the metal, so its binding includes that, and its first barriers aren't those of the whole molecule. Whether a search finds such a form is partly chance, and can make similar precursors' binding differ by over 2 eV. The precursor's carbon has no sink in the model's main runs, so any that stays shuts the face, and limits the growth by assumption. A lack of deposition by the precursor alone, or a window's upper end, is therefore no sign that it's stable. In the other limit, if its carbon can also become graphite with no barrier, which may be too easy, the precursor alone first goes on depositing at 400 °C in rev-vdW-DF2. Near or below the simulated amounts of N*, DFT's layers rebuild the face or react, so their saturation is unsure, and a real face may go on reacting."}, {"member": "Ti(N(CH3)2)4", "note": "No temperature can be given in rev-vdW-DF2, r²SCAN+rVV10, optB88-vdW and RPBE. The precursor's carbon has no sink in the model's main runs, so any that stays shuts the face, and limits the growth by assumption. A lack of deposition by the precursor alone, or a window's upper end, is therefore no sign that it's stable. In the other limit, if its carbon can also become graphite with no barrier, which may be too easy, the precursor alone first goes on depositing at 375 °C in rev-vdW-DF2. Near or below the simulated amounts of N*, DFT's layers rebuild the face or react, so their saturation is unsure, and a real face may go on reacting."}, {"member": "TiBr4", "note": "None up to 923 K in rev-vdW-DF2, r²SCAN+rVV10, optB88-vdW and RPBE."}, {"member": "TiCl4", "note": "None up to 923 K in rev-vdW-DF2, r²SCAN+rVV10, optB88-vdW and RPBE. "}, {"member": "TiCpCl3", "note": "No temperature can be given in rev-vdW-DF2, r²SCAN+rVV10, optB88-vdW and RPBE. The precursor's carbon has no sink in the model's main runs, so any that stays shuts the face, and limits the growth by assumption. A lack of deposition by the precursor alone, or a window's upper end, is therefore no sign that it's stable. In the other limit, if its carbon can also become graphite with no barrier, which may be too easy, the precursor alone first goes on depositing at 425 °C in rev-vdW-DF2."}, {"member": "TiF4", "note": "None up to 923 K in rev-vdW-DF2, r²SCAN+rVV10, optB88-vdW and RPBE. TiF3 leaves as fast as its vapour pressure in the model allows at 375 to 400 °C in r²SCAN+rVV10; 325 °C in optB88-vdW. That rate is an upper bound, and the pressure can be several powers of ten off, so any etching, onset or end of growth there is unsure."}, {"member": "TiI4", "note": "None up to 923 K in rev-vdW-DF2, r²SCAN+rVV10, optB88-vdW and RPBE."}], "agreement": {"all methods but RPBE": {"on_each_member's_sign": {"agree": 1, "disagree": 0}, "on_each_pair's_order": {"agree": 0, "disagree": 0}}, "all methods": {"on_each_member's_sign": {"agree": 3, "disagree": 0}, "on_each_pair's_order": {"agree": 0, "disagree": 0, "too_close_to_tell": 1}}, "RPBE against optB88-vdW": {"on_each_member's_sign": {"agree": 2, "disagree": 0}, "on_each_pair's_order": {"agree": 0, "disagree": 0, "too_close_to_tell": 1}, "mean_difference": -150.0, "mean_absolute_difference_as_percent_of_the_mean_size": 23.8, "mean_absolute_difference_in_changes_between_members_as_percent_of_their_mean_size": 107.7}}}, {"quantity": "the lowest temperature at which one dose of the precursor by itself leaves a C atom a nm² in broken ligands, in K", "methods_and_checks": ["Our own mean-field simulations of thermal ALD on one face of the film, every 25 °C from 50 to 650 °C, with rate constants from plane-wave DFT: rev-vdW-DF2's structures and vibrations, and each functional's single points. The model has only the film's own surface and buries free carbon only where a quantity says so, so it can miss the decomposition that ends a real window. It assumes that by-products never return, so that an uphill cycle can run, that a dose of Si or B limits itself, and that just one layer of a compound film can react in a cycle, and mixes freely. It also assumes that H and a co-reactant's own species don't crowd the precursor's, though in DFT's layers they do. Many windows rest on that, so a note gives rev-vdW-DF2's value with shared crowding where it differs. Each cycle has its own list of steps, whose choice can change a carbon-bearing precursor's growth hundreds of times, and decide whether there is any. A full layer can jam, since a step's products need their whole size in it, which can give a false lack of growth. Growth can be very sensitive to those sizes: making one residue 7% smaller cut one cycle's a hundredfold, and giving fragments that differ only in H their own sizes, in place of one, moved some onsets by over 200 K, in several functionals alike. Growth counts as the film's where it's near its composition, the precursor doesn't go on depositing with its residues, and no one foreign solid stays favoured, with over one atom a nm² of its foreign elements on the face, through all the doses (in unlimited growth, the precursor's) of the last cycle, or of most of the last ones where they swing. One usually is after some dose, so a real film may be impure. Growth doesn't count as self-limited where a longer dose of the precursor, or of a co-reactant with Al or Zn, was found to raise the deposit steeply, to several layers. All four functionals put every checked deposition from a halide, a carbonyl or RuO4 too far uphill, by about half of its enthalpy's mean size, so a lack of growth, or etching, may be false even where they agree. This model missed our pass mark against published processes (70% of each outcome right, and temperatures within 50 K, better than guessing their median and 75% in order). So did an earlier version, whose cases guided its changes. It ran at its own doses, on flat faces, and is fitted to no case, but wasn't built blind to any. Growth counted, self-limited or not, at any temperature that the paper tried, unless one foreign solid stayed favoured. The figures are rev-vdW-DF2's. Its new cases are too few for a pass. Of 6 processes that grew the metal, it grew it in 3, but all of those are just old cases with one more dose. In 6 that grew an oxide or a nitride, it grew no metal, but nothing else either. For 7 precursors, its temperatures of decomposition were a mean 219 K from the published ones (42% of the absolute temperature; +162 K with its sign), or 120 K (23%; +40 K) if their carbon can become graphite, against 85 K for guessing their median. Many of the published ones are only upper bounds, and one is disputed. On the old cases, which are no test of the changes, it grew the metal in 19 of the 24 that did (RPBE in 4, and rev-vdW-DF2 in 2 if every adsorbate crowds every other), and wrongly in 3 of the 11 that didn't. It was off by 78 K (16%; +58 K) in 18 lowest reported temperatures of growth, against 47 K for guessing, and by 267 K (50%; +255 K) in 8 of decomposition, or 126 K (24%; +37 K) with graphite, against 86 K. Temperatures outside 50 to 650 °C count as those ends, and without graphite 9 of the 15 precursors didn't decompose below 650 °C. Most of the processes that grew the metal burn the ligands of Ru, Rh or Ir, and none confirms the model's growth from a chloride, or of a silicide or an aluminide. The model also missed our pass mark on published processes for Co, Cu, Ni, Pt, W and four nitrides, with no silicide or aluminide among them. They were listed beforehand, but the model was then changed after runs on closely related cycles, and a few weren't calculated. In rev-vdW-DF2 it grew the metal in 13 of 15 that did (7 if every adsorbate crowds every other, and 4 in RPBE), though two of those were only a Cu precursor's own decomposition. The count stayed at 13 until more of nitrogen's steps were added, which made it 14, but that came after these results had been seen, so the gain is no test. It grew the metal in just 2 of 12 more that had been set aside as poorer tests. It grew a conducting nitride in 2 of 10 that did, and only from 450 °C. Of 28 that gave an oxide, another nitride or nothing, it wrongly grew the conductor in 11 (4 with that crowding), and nothing in 14. With O₂ or O₃ as the only co-reactant, all 12 processes of Co, Cu, Ni and W really gave oxides, but it gave the metal in 7. It was off by a mean 122 K (23% of the absolute temperature; +89 K with its sign) in 11 lowest reported temperatures of growth, most of all on the nitrides, against 79 K for guessing their median. In 11 temperatures of decomposition, many only bounds and none on Cu or Ni, it was off by 264 K (51%; +264 K), or 135 K (26%; +84 K) with graphite, against 66 K. Those figures count as 650 °C the 2 that didn't grow below that, and the 7 that didn't decompose (1 with graphite)."], "members": [{"member": "Ti(C6H6)2", "note": "None up to 923 K in RPBE. Perhaps lower in rev-vdW-DF2, r²SCAN+rVV10 and optB88-vdW. The precursor's carbon has no sink in the model's main runs, so any that stays shuts the face, and limits the growth by assumption. A lack of deposition by the precursor alone, or a window's upper end, is therefore no sign that it's stable. In the other limit, if its carbon can also become graphite with no barrier, which may be too easy, the precursor alone first goes on depositing at 325 °C in rev-vdW-DF2.", "rev-vdW-DF2": 323.0, "r²SCAN+rVV10": 323.0, "optB88-vdW": 323.0}, {"member": "Ti(CH3)2Cp2", "note": "Perhaps lower in rev-vdW-DF2, r²SCAN+rVV10, optB88-vdW and RPBE. The precursor's carbon has no sink in the model's main runs, so any that stays shuts the face, and limits the growth by assumption. A lack of deposition by the precursor alone, or a window's upper end, is therefore no sign that it's stable. In the other limit, if its carbon can also become graphite with no barrier, which may be too easy, the precursor alone first goes on depositing at 375 °C in rev-vdW-DF2.", "rev-vdW-DF2": 323.0, "r²SCAN+rVV10": 323.0, "optB88-vdW": 323.0, "RPBE": 323.0}, {"member": "Ti(CH3)Cl3", "note": "Perhaps lower in rev-vdW-DF2, r²SCAN+rVV10, optB88-vdW and RPBE. Any metal from the precursor by itself grows at this compound face's rates, though it would soon cover the face, so such growth may be false. The precursor's carbon has no sink in the model's main runs, so any that stays shuts the face, and limits the growth by assumption. A lack of deposition by the precursor alone, or a window's upper end, is therefore no sign that it's stable. In the other limit, if its carbon can also become graphite with no barrier, which may be too easy, the precursor alone first goes on depositing at 275 °C in rev-vdW-DF2. TiCl3 leaves as fast as its vapour pressure in the model allows at 200 to 225 °C in r²SCAN+rVV10; 225 to 250 °C in optB88-vdW. That rate is an upper bound, and the pressure can be several powers of ten off, so any etching, onset or end of growth there is unsure.", "rev-vdW-DF2": 323.0, "r²SCAN+rVV10": 323.0, "optB88-vdW": 323.0, "RPBE": 323.0}, {"member": "Ti(CH3CH(CH3)O)4", "note": "Perhaps lower in rev-vdW-DF2, r²SCAN+rVV10 and optB88-vdW. With shared crowding, 498 K. Any metal from the precursor by itself grows at this compound face's rates, though it would soon cover the face, so such growth may be false. The precursor's carbon has no sink in the model's main runs, so any that stays shuts the face, and limits the growth by assumption. A lack of deposition by the precursor alone, or a window's upper end, is therefore no sign that it's stable. In the other limit, if its carbon can also become graphite with no barrier, which may be too easy, the precursor alone first goes on depositing at 300 °C in rev-vdW-DF2. Near or below the simulated amounts of O*, DFT's layers rebuild the face or react, so their saturation is unsure, and a real face may go on reacting.", "rev-vdW-DF2": 323.0, "r²SCAN+rVV10": 323.0, "optB88-vdW": 323.0, "RPBE": 648.0}, {"member": "Ti(N(CH3)2)2Cl2", "note": "Perhaps lower in rev-vdW-DF2, r²SCAN+rVV10, optB88-vdW and RPBE. Any metal from the precursor by itself grows at this compound face's rates, though it would soon cover the face, so such growth may be false. The precursor's carbon has no sink in the model's main runs, so any that stays shuts the face, and limits the growth by assumption. A lack of deposition by the precursor alone, or a window's upper end, is therefore no sign that it's stable. In the other limit, if its carbon can also become graphite with no barrier, which may be too easy, the precursor alone first goes on depositing at 500 °C in rev-vdW-DF2.", "rev-vdW-DF2": 323.0, "r²SCAN+rVV10": 323.0, "optB88-vdW": 323.0, "RPBE": 323.0}, {"member": "Ti(N(CH3)2)3Cp", "note": "None up to 923 K in RPBE. Perhaps lower in rev-vdW-DF2, r²SCAN+rVV10 and optB88-vdW. As the precursor lands, a ligand already lets go of much of its hold on the metal, so its binding includes that, and its first barriers aren't those of the whole molecule. Whether a search finds such a form is partly chance, and can make similar precursors' binding differ by over 2 eV. The precursor's carbon has no sink in the model's main runs, so any that stays shuts the face, and limits the growth by assumption. A lack of deposition by the precursor alone, or a window's upper end, is therefore no sign that it's stable. In the other limit, if its carbon can also become graphite with no barrier, which may be too easy, the precursor alone first goes on depositing at 400 °C in rev-vdW-DF2. Near or below the simulated amounts of N*, DFT's layers rebuild the face or react, so their saturation is unsure, and a real face may go on reacting.", "rev-vdW-DF2": 323.0, "r²SCAN+rVV10": 323.0, "optB88-vdW": 323.0}, {"member": "Ti(N(CH3)2)4", "note": "None up to 923 K in RPBE. Perhaps lower in rev-vdW-DF2, r²SCAN+rVV10 and optB88-vdW. The precursor's carbon has no sink in the model's main runs, so any that stays shuts the face, and limits the growth by assumption. A lack of deposition by the precursor alone, or a window's upper end, is therefore no sign that it's stable. In the other limit, if its carbon can also become graphite with no barrier, which may be too easy, the precursor alone first goes on depositing at 375 °C in rev-vdW-DF2. Near or below the simulated amounts of N*, DFT's layers rebuild the face or react, so their saturation is unsure, and a real face may go on reacting.", "rev-vdW-DF2": 323.0, "r²SCAN+rVV10": 323.0, "optB88-vdW": 323.0}, {"member": "TiCpCl3", "note": "With shared crowding, 573 K. The precursor's carbon has no sink in the model's main runs, so any that stays shuts the face, and limits the growth by assumption. A lack of deposition by the precursor alone, or a window's upper end, is therefore no sign that it's stable. In the other limit, if its carbon can also become graphite with no barrier, which may be too easy, the precursor alone first goes on depositing at 425 °C in rev-vdW-DF2.", "rev-vdW-DF2": 423.0, "r²SCAN+rVV10": 473.0, "optB88-vdW": 423.0, "RPBE": 573.0}], "agreement": {"all methods but RPBE": {"on_each_member's_sign": {"agree": 8, "disagree": 0}, "on_each_pair's_order": {"agree": 7, "disagree": 0, "too_close_to_tell": 21}}, "all methods": {"on_each_member's_sign": {"agree": 8, "disagree": 0}, "on_each_pair's_order": {"agree": 6, "disagree": 1, "too_close_to_tell": 21}}, "r²SCAN+rVV10 against rev-vdW-DF2": {"on_each_member's_sign": {"agree": 8, "disagree": 0}, "on_each_pair's_order": {"agree": 7, "disagree": 0, "too_close_to_tell": 21}, "mean_difference": 6.25, "mean_absolute_difference_as_percent_of_the_mean_size": 1.9, "mean_absolute_difference_in_changes_between_members_as_percent_of_their_mean_size": null}, "optB88-vdW against rev-vdW-DF2": {"on_each_member's_sign": {"agree": 8, "disagree": 0}, "on_each_pair's_order": {"agree": 7, "disagree": 0, "too_close_to_tell": 21}, "mean_difference": 0.0, "mean_absolute_difference_as_percent_of_the_mean_size": 0.0, "mean_absolute_difference_in_changes_between_members_as_percent_of_their_mean_size": null}, "RPBE against rev-vdW-DF2": {"on_each_member's_sign": {"agree": 5, "disagree": 0}, "on_each_pair's_order": {"agree": 3, "disagree": 1, "too_close_to_tell": 6}, "mean_difference": 95.0, "mean_absolute_difference_as_percent_of_the_mean_size": 27.7, "mean_absolute_difference_in_changes_between_members_as_percent_of_their_mean_size": 400.0}}}, {"quantity": "the lowest temperature at which the precursor by itself goes on depositing if its carbon can also become graphite with no barrier, in K", "methods_and_checks": ["Our own mean-field simulations of thermal ALD on one face of the film, every 25 °C from 50 to 650 °C, with rate constants from plane-wave DFT: rev-vdW-DF2's structures and vibrations, and each functional's single points. The model has only the film's own surface and buries free carbon only where a quantity says so, so it can miss the decomposition that ends a real window. It assumes that by-products never return, so that an uphill cycle can run, that a dose of Si or B limits itself, and that just one layer of a compound film can react in a cycle, and mixes freely. It also assumes that H and a co-reactant's own species don't crowd the precursor's, though in DFT's layers they do. Many windows rest on that, so a note gives rev-vdW-DF2's value with shared crowding where it differs. Each cycle has its own list of steps, whose choice can change a carbon-bearing precursor's growth hundreds of times, and decide whether there is any. A full layer can jam, since a step's products need their whole size in it, which can give a false lack of growth. Growth can be very sensitive to those sizes: making one residue 7% smaller cut one cycle's a hundredfold, and giving fragments that differ only in H their own sizes, in place of one, moved some onsets by over 200 K, in several functionals alike. Growth counts as the film's where it's near its composition, the precursor doesn't go on depositing with its residues, and no one foreign solid stays favoured, with over one atom a nm² of its foreign elements on the face, through all the doses (in unlimited growth, the precursor's) of the last cycle, or of most of the last ones where they swing. One usually is after some dose, so a real film may be impure. Growth doesn't count as self-limited where a longer dose of the precursor, or of a co-reactant with Al or Zn, was found to raise the deposit steeply, to several layers. All four functionals put every checked deposition from a halide, a carbonyl or RuO4 too far uphill, by about half of its enthalpy's mean size, so a lack of growth, or etching, may be false even where they agree. This model missed our pass mark against published processes (70% of each outcome right, and temperatures within 50 K, better than guessing their median and 75% in order). So did an earlier version, whose cases guided its changes. It ran at its own doses, on flat faces, and is fitted to no case, but wasn't built blind to any. Growth counted, self-limited or not, at any temperature that the paper tried, unless one foreign solid stayed favoured. The figures are rev-vdW-DF2's. Its new cases are too few for a pass. Of 6 processes that grew the metal, it grew it in 3, but all of those are just old cases with one more dose. In 6 that grew an oxide or a nitride, it grew no metal, but nothing else either. For 7 precursors, its temperatures of decomposition were a mean 219 K from the published ones (42% of the absolute temperature; +162 K with its sign), or 120 K (23%; +40 K) if their carbon can become graphite, against 85 K for guessing their median. Many of the published ones are only upper bounds, and one is disputed. On the old cases, which are no test of the changes, it grew the metal in 19 of the 24 that did (RPBE in 4, and rev-vdW-DF2 in 2 if every adsorbate crowds every other), and wrongly in 3 of the 11 that didn't. It was off by 78 K (16%; +58 K) in 18 lowest reported temperatures of growth, against 47 K for guessing, and by 267 K (50%; +255 K) in 8 of decomposition, or 126 K (24%; +37 K) with graphite, against 86 K. Temperatures outside 50 to 650 °C count as those ends, and without graphite 9 of the 15 precursors didn't decompose below 650 °C. Most of the processes that grew the metal burn the ligands of Ru, Rh or Ir, and none confirms the model's growth from a chloride, or of a silicide or an aluminide. The model also missed our pass mark on published processes for Co, Cu, Ni, Pt, W and four nitrides, with no silicide or aluminide among them. They were listed beforehand, but the model was then changed after runs on closely related cycles, and a few weren't calculated. In rev-vdW-DF2 it grew the metal in 13 of 15 that did (7 if every adsorbate crowds every other, and 4 in RPBE), though two of those were only a Cu precursor's own decomposition. The count stayed at 13 until more of nitrogen's steps were added, which made it 14, but that came after these results had been seen, so the gain is no test. It grew the metal in just 2 of 12 more that had been set aside as poorer tests. It grew a conducting nitride in 2 of 10 that did, and only from 450 °C. Of 28 that gave an oxide, another nitride or nothing, it wrongly grew the conductor in 11 (4 with that crowding), and nothing in 14. With O₂ or O₃ as the only co-reactant, all 12 processes of Co, Cu, Ni and W really gave oxides, but it gave the metal in 7. It was off by a mean 122 K (23% of the absolute temperature; +89 K with its sign) in 11 lowest reported temperatures of growth, most of all on the nitrides, against 79 K for guessing their median. In 11 temperatures of decomposition, many only bounds and none on Cu or Ni, it was off by 264 K (51%; +264 K), or 135 K (26%; +84 K) with graphite, against 66 K. Those figures count as 650 °C the 2 that didn't grow below that, and the 7 that didn't decompose (1 with graphite)."], "members": [{"member": "Ti(C6H6)2", "note": "No temperature can be given in RPBE. With shared crowding, 623 K. The precursor's carbon has no sink in the model's main runs, so any that stays shuts the face, and limits the growth by assumption. A lack of deposition by the precursor alone, or a window's upper end, is therefore no sign that it's stable. In the other limit, if its carbon can also become graphite with no barrier, which may be too easy, the precursor alone first goes on depositing at 325 °C in rev-vdW-DF2.", "rev-vdW-DF2": 598.0, "r²SCAN+rVV10": 623.0, "optB88-vdW": 598.0}, {"member": "Ti(CH3)2Cp2", "note": "The precursor's carbon has no sink in the model's main runs, so any that stays shuts the face, and limits the growth by assumption. A lack of deposition by the precursor alone, or a window's upper end, is therefore no sign that it's stable. In the other limit, if its carbon can also become graphite with no barrier, which may be too easy, the precursor alone first goes on depositing at 375 °C in rev-vdW-DF2.", "rev-vdW-DF2": 648.0, "r²SCAN+rVV10": 673.0, "optB88-vdW": 623.0, "RPBE": 773.0}, {"member": "Ti(CH3)Cl3", "note": "With shared crowding, 498 K. Any metal from the precursor by itself grows at this compound face's rates, though it would soon cover the face, so such growth may be false. The precursor's carbon has no sink in the model's main runs, so any that stays shuts the face, and limits the growth by assumption. A lack of deposition by the precursor alone, or a window's upper end, is therefore no sign that it's stable. In the other limit, if its carbon can also become graphite with no barrier, which may be too easy, the precursor alone first goes on depositing at 275 °C in rev-vdW-DF2. TiCl3 leaves as fast as its vapour pressure in the model allows at 200 to 225 °C in r²SCAN+rVV10; 225 to 250 °C in optB88-vdW. That rate is an upper bound, and the pressure can be several powers of ten off, so any etching, onset or end of growth there is unsure.", "rev-vdW-DF2": 548.0, "r²SCAN+rVV10": 548.0, "optB88-vdW": 548.0, "RPBE": 598.0}, {"member": "Ti(CH3CH(CH3)O)4", "note": "Any metal from the precursor by itself grows at this compound face's rates, though it would soon cover the face, so such growth may be false. The precursor's carbon has no sink in the model's main runs, so any that stays shuts the face, and limits the growth by assumption. A lack of deposition by the precursor alone, or a window's upper end, is therefore no sign that it's stable. In the other limit, if its carbon can also become graphite with no barrier, which may be too easy, the precursor alone first goes on depositing at 300 °C in rev-vdW-DF2. Near or below the simulated amounts of O*, DFT's layers rebuild the face or react, so their saturation is unsure, and a real face may go on reacting.", "rev-vdW-DF2": 573.0, "r²SCAN+rVV10": 723.0, "optB88-vdW": 548.0, "RPBE": 523.0}, {"member": "Ti(N(CH3)2)2Cl2", "note": "No temperature can be given in RPBE. With shared crowding, 823 K. Any metal from the precursor by itself grows at this compound face's rates, though it would soon cover the face, so such growth may be false. The precursor's carbon has no sink in the model's main runs, so any that stays shuts the face, and limits the growth by assumption. A lack of deposition by the precursor alone, or a window's upper end, is therefore no sign that it's stable. In the other limit, if its carbon can also become graphite with no barrier, which may be too easy, the precursor alone first goes on depositing at 500 °C in rev-vdW-DF2.", "rev-vdW-DF2": 773.0, "r²SCAN+rVV10": 773.0, "optB88-vdW": 823.0}, {"member": "Ti(N(CH3)2)3Cp", "note": "No temperature can be given in RPBE. As the precursor lands, a ligand already lets go of much of its hold on the metal, so its binding includes that, and its first barriers aren't those of the whole molecule. Whether a search finds such a form is partly chance, and can make similar precursors' binding differ by over 2 eV. The precursor's carbon has no sink in the model's main runs, so any that stays shuts the face, and limits the growth by assumption. A lack of deposition by the precursor alone, or a window's upper end, is therefore no sign that it's stable. In the other limit, if its carbon can also become graphite with no barrier, which may be too easy, the precursor alone first goes on depositing at 400 °C in rev-vdW-DF2. Near or below the simulated amounts of N*, DFT's layers rebuild the face or react, so their saturation is unsure, and a real face may go on reacting.", "rev-vdW-DF2": 673.0, "r²SCAN+rVV10": 898.0, "optB88-vdW": 648.0}, {"member": "Ti(N(CH3)2)4", "note": "No temperature can be given in RPBE. With shared crowding, 623 K. The precursor's carbon has no sink in the model's main runs, so any that stays shuts the face, and limits the growth by assumption. A lack of deposition by the precursor alone, or a window's upper end, is therefore no sign that it's stable. In the other limit, if its carbon can also become graphite with no barrier, which may be too easy, the precursor alone first goes on depositing at 375 °C in rev-vdW-DF2. Near or below the simulated amounts of N*, DFT's layers rebuild the face or react, so their saturation is unsure, and a real face may go on reacting.", "rev-vdW-DF2": 648.0, "r²SCAN+rVV10": 923.0, "optB88-vdW": 673.0}, {"member": "TiCpCl3", "note": "The precursor's carbon has no sink in the model's main runs, so any that stays shuts the face, and limits the growth by assumption. A lack of deposition by the precursor alone, or a window's upper end, is therefore no sign that it's stable. In the other limit, if its carbon can also become graphite with no barrier, which may be too easy, the precursor alone first goes on depositing at 425 °C in rev-vdW-DF2.", "rev-vdW-DF2": 698.0, "r²SCAN+rVV10": 748.0, "optB88-vdW": 698.0, "RPBE": 748.0}], "agreement": {"all methods but RPBE": {"on_each_member's_sign": {"agree": 8, "disagree": 0}, "on_each_pair's_order": {"agree": 15, "disagree": 6, "too_close_to_tell": 7}}, "all methods": {"on_each_member's_sign": {"agree": 8, "disagree": 0}, "on_each_pair's_order": {"agree": 14, "disagree": 7, "too_close_to_tell": 7}}, "r²SCAN+rVV10 against rev-vdW-DF2": {"on_each_member's_sign": {"agree": 8, "disagree": 0}, "on_each_pair's_order": {"agree": 16, "disagree": 4, "too_close_to_tell": 8}, "mean_difference": 93.8, "mean_absolute_difference_as_percent_of_the_mean_size": 14.5, "mean_absolute_difference_in_changes_between_members_as_percent_of_their_mean_size": 142.3}, "optB88-vdW against rev-vdW-DF2": {"on_each_member's_sign": {"agree": 8, "disagree": 0}, "on_each_pair's_order": {"agree": 20, "disagree": 0, "too_close_to_tell": 8}, "mean_difference": 0.0, "mean_absolute_difference_as_percent_of_the_mean_size": 2.9, "mean_absolute_difference_in_changes_between_members_as_percent_of_their_mean_size": 35.1}, "RPBE against rev-vdW-DF2": {"on_each_member's_sign": {"agree": 4, "disagree": 0}, "on_each_pair's_order": {"agree": 4, "disagree": 0, "too_close_to_tell": 2}, "mean_difference": 43.8, "mean_absolute_difference_as_percent_of_the_mean_size": 11.1}}}, {"quantity": "the width of the film's window of self-limited growth up to 400 °C, in K (25 for each temperature in it)", "methods_and_checks": ["Our own mean-field simulations of thermal ALD on one face of the film, every 25 °C from 50 to 650 °C, with rate constants from plane-wave DFT: rev-vdW-DF2's structures and vibrations, and each functional's single points. The model has only the film's own surface and buries free carbon only where a quantity says so, so it can miss the decomposition that ends a real window. It assumes that by-products never return, so that an uphill cycle can run, that a dose of Si or B limits itself, and that just one layer of a compound film can react in a cycle, and mixes freely. It also assumes that H and a co-reactant's own species don't crowd the precursor's, though in DFT's layers they do. Many windows rest on that, so a note gives rev-vdW-DF2's value with shared crowding where it differs. Each cycle has its own list of steps, whose choice can change a carbon-bearing precursor's growth hundreds of times, and decide whether there is any. A full layer can jam, since a step's products need their whole size in it, which can give a false lack of growth. Growth can be very sensitive to those sizes: making one residue 7% smaller cut one cycle's a hundredfold, and giving fragments that differ only in H their own sizes, in place of one, moved some onsets by over 200 K, in several functionals alike. Growth counts as the film's where it's near its composition, the precursor doesn't go on depositing with its residues, and no one foreign solid stays favoured, with over one atom a nm² of its foreign elements on the face, through all the doses (in unlimited growth, the precursor's) of the last cycle, or of most of the last ones where they swing. One usually is after some dose, so a real film may be impure. Growth doesn't count as self-limited where a longer dose of the precursor, or of a co-reactant with Al or Zn, was found to raise the deposit steeply, to several layers. All four functionals put every checked deposition from a halide, a carbonyl or RuO4 too far uphill, by about half of its enthalpy's mean size, so a lack of growth, or etching, may be false even where they agree. This model missed our pass mark against published processes (70% of each outcome right, and temperatures within 50 K, better than guessing their median and 75% in order). So did an earlier version, whose cases guided its changes. It ran at its own doses, on flat faces, and is fitted to no case, but wasn't built blind to any. Growth counted, self-limited or not, at any temperature that the paper tried, unless one foreign solid stayed favoured. The figures are rev-vdW-DF2's. Its new cases are too few for a pass. Of 6 processes that grew the metal, it grew it in 3, but all of those are just old cases with one more dose. In 6 that grew an oxide or a nitride, it grew no metal, but nothing else either. For 7 precursors, its temperatures of decomposition were a mean 219 K from the published ones (42% of the absolute temperature; +162 K with its sign), or 120 K (23%; +40 K) if their carbon can become graphite, against 85 K for guessing their median. Many of the published ones are only upper bounds, and one is disputed. On the old cases, which are no test of the changes, it grew the metal in 19 of the 24 that did (RPBE in 4, and rev-vdW-DF2 in 2 if every adsorbate crowds every other), and wrongly in 3 of the 11 that didn't. It was off by 78 K (16%; +58 K) in 18 lowest reported temperatures of growth, against 47 K for guessing, and by 267 K (50%; +255 K) in 8 of decomposition, or 126 K (24%; +37 K) with graphite, against 86 K. Temperatures outside 50 to 650 °C count as those ends, and without graphite 9 of the 15 precursors didn't decompose below 650 °C. Most of the processes that grew the metal burn the ligands of Ru, Rh or Ir, and none confirms the model's growth from a chloride, or of a silicide or an aluminide. The model also missed our pass mark on published processes for Co, Cu, Ni, Pt, W and four nitrides, with no silicide or aluminide among them. They were listed beforehand, but the model was then changed after runs on closely related cycles, and a few weren't calculated. In rev-vdW-DF2 it grew the metal in 13 of 15 that did (7 if every adsorbate crowds every other, and 4 in RPBE), though two of those were only a Cu precursor's own decomposition. The count stayed at 13 until more of nitrogen's steps were added, which made it 14, but that came after these results had been seen, so the gain is no test. It grew the metal in just 2 of 12 more that had been set aside as poorer tests. It grew a conducting nitride in 2 of 10 that did, and only from 450 °C. Of 28 that gave an oxide, another nitride or nothing, it wrongly grew the conductor in 11 (4 with that crowding), and nothing in 14. With O₂ or O₃ as the only co-reactant, all 12 processes of Co, Cu, Ni and W really gave oxides, but it gave the metal in 7. It was off by a mean 122 K (23% of the absolute temperature; +89 K with its sign) in 11 lowest reported temperatures of growth, most of all on the nitrides, against 79 K for guessing their median. In 11 temperatures of decomposition, many only bounds and none on Cu or Ni, it was off by 264 K (51%; +264 K), or 135 K (26%; +84 K) with graphite, against 66 K. Those figures count as 650 °C the 2 that didn't grow below that, and the 7 that didn't decompose (1 with graphite)."], "members": [{"member": "Ti(C6H6)2", "note": "With shared crowding, 0 K. The precursor's own deposition leaves 0 K of rev-vdW-DF2's window if its carbon can also become graphite with no barrier. At 375 °C rev-vdW-DF2 favours solid C after Ti(C6H6)2, by 0.79 eV an atom; and C after SiHCl3, by 0.77 eV an atom. The model keeps such atoms on top, for another dose to remove, so a real film may be less pure, or that solid. The precursor's carbon has no sink in the model's main runs, so any that stays shuts the face, and limits the growth by assumption. A lack of deposition by the precursor alone, or a window's upper end, is therefore no sign that it's stable. In the other limit, if its carbon can also become graphite with no barrier, which may be too easy, the precursor alone first goes on depositing at 325 °C in rev-vdW-DF2. Up to 400 °C the film is etched as TiCl4 in only some functionals (350 to 400 °C in optB88-vdW), so that may be their error. Whether the film grows up to 400 °C in rev-vdW-DF2 is reversed if a metal atom can join or leave the film with one halogen, as at a kink.", "rev-vdW-DF2": 75.0, "r²SCAN+rVV10": 75.0, "optB88-vdW": 0.0, "RPBE": 0.0}, {"member": "Ti(CH3)2Cp2", "note": "The precursor's carbon has no sink in the model's main runs, so any that stays shuts the face, and limits the growth by assumption. A lack of deposition by the precursor alone, or a window's upper end, is therefore no sign that it's stable. In the other limit, if its carbon can also become graphite with no barrier, which may be too easy, the precursor alone first goes on depositing at 375 °C in rev-vdW-DF2. At 375 °C in rev-vdW-DF2; 350 to 375 °C in optB88-vdW the cycles don't settle, but swing, and their mean is given. Such swings need the model's uniform layer, and may not be real. Up to 400 °C the film is etched as TiCl4 in only some functionals (350 °C in rev-vdW-DF2; 300 to 400 °C in optB88-vdW), so that may be their error.", "rev-vdW-DF2": 0.0, "r²SCAN+rVV10": 0.0, "optB88-vdW": 0.0, "RPBE": 0.0}, {"member": "Ti(CH3)Cl3", "note": "With shared crowding, 0 K. The precursor's own deposition leaves 25 K of rev-vdW-DF2's window if its carbon can also become graphite with no barrier. At 300 °C rev-vdW-DF2 favours solid C after Ti(CH3)Cl3, by 1.02 eV an atom; and C after SiHCl3, by 0.69 eV an atom. The model keeps such atoms on top, for another dose to remove, so a real film may be less pure, or that solid. Any metal from the precursor by itself grows at this compound face's rates, though it would soon cover the face, so such growth may be false. The precursor's carbon has no sink in the model's main runs, so any that stays shuts the face, and limits the growth by assumption. A lack of deposition by the precursor alone, or a window's upper end, is therefore no sign that it's stable. In the other limit, if its carbon can also become graphite with no barrier, which may be too easy, the precursor alone first goes on depositing at 275 °C in rev-vdW-DF2. TiCl3 leaves as fast as its vapour pressure in the model allows at 175 to 225 °C in rev-vdW-DF2; 200 to 250 °C in r²SCAN+rVV10; 225 to 250 °C in optB88-vdW. That rate is an upper bound, and the pressure can be several powers of ten off, so any etching, onset or end of growth there is unsure. Growth counts as self-limited at 375 to 450 °C in optB88-vdW, though it's unlimited at a lower temperature. Only thresholds tell the two apart, so it may still rise in step with the dose. At 225 °C in rev-vdW-DF2; 250 °C in r²SCAN+rVV10; 250 °C in optB88-vdW the cycles don't settle, but swing, and their mean is given. Such swings need the model's uniform layer, and may not be real. In rev-vdW-DF2 at 350 to 400 °C a dose converts or removes nearly all of the main solid in the one layer within reach, so with a deeper reach it might go on.", "RPBE": 0.0}, {"member": "Ti(CH3CH(CH3)O)4", "note": "Any metal from the precursor by itself grows at this compound face's rates, though it would soon cover the face, so such growth may be false. The precursor's carbon has no sink in the model's main runs, so any that stays shuts the face, and limits the growth by assumption. A lack of deposition by the precursor alone, or a window's upper end, is therefore no sign that it's stable. In the other limit, if its carbon can also become graphite with no barrier, which may be too easy, the precursor alone first goes on depositing at 300 °C in rev-vdW-DF2. Up to 400 °C the film is etched as TiCl4 in only some functionals (350 to 400 °C in rev-vdW-DF2; 300 to 400 °C in optB88-vdW), so that may be their error. Near or below the simulated amounts of O*, DFT's layers rebuild the face or react, so their saturation is unsure, and a real face may go on reacting.", "rev-vdW-DF2": 0.0, "r²SCAN+rVV10": 0.0, "optB88-vdW": 0.0, "RPBE": 0.0}, {"member": "Ti(N(CH3)2)2Cl2", "note": "Any metal from the precursor by itself grows at this compound face's rates, though it would soon cover the face, so such growth may be false. The precursor's carbon has no sink in the model's main runs, so any that stays shuts the face, and limits the growth by assumption. A lack of deposition by the precursor alone, or a window's upper end, is therefore no sign that it's stable. In the other limit, if its carbon can also become graphite with no barrier, which may be too easy, the precursor alone first goes on depositing at 500 °C in rev-vdW-DF2. Up to 400 °C the film is etched as TiCl4 in only some functionals (350 to 400 °C in rev-vdW-DF2; 325 to 400 °C in optB88-vdW), so that may be their error.", "rev-vdW-DF2": 0.0, "r²SCAN+rVV10": 0.0, "optB88-vdW": 0.0, "RPBE": 0.0}, {"member": "Ti(N(CH3)2)3Cp", "note": "As the precursor lands, a ligand already lets go of much of its hold on the metal, so its binding includes that, and its first barriers aren't those of the whole molecule. Whether a search finds such a form is partly chance, and can make similar precursors' binding differ by over 2 eV. The precursor's carbon has no sink in the model's main runs, so any that stays shuts the face, and limits the growth by assumption. A lack of deposition by the precursor alone, or a window's upper end, is therefore no sign that it's stable. In the other limit, if its carbon can also become graphite with no barrier, which may be too easy, the precursor alone first goes on depositing at 400 °C in rev-vdW-DF2. Up to 400 °C the film is etched as TiCl4 in only some functionals (350 to 400 °C in rev-vdW-DF2; 300 to 400 °C in optB88-vdW), so that may be their error. Near or below the simulated amounts of N*, DFT's layers rebuild the face or react, so their saturation is unsure, and a real face may go on reacting.", "rev-vdW-DF2": 0.0, "r²SCAN+rVV10": 0.0, "optB88-vdW": 0.0, "RPBE": 0.0}, {"member": "Ti(N(CH3)2)4", "note": "The precursor's carbon has no sink in the model's main runs, so any that stays shuts the face, and limits the growth by assumption. A lack of deposition by the precursor alone, or a window's upper end, is therefore no sign that it's stable. In the other limit, if its carbon can also become graphite with no barrier, which may be too easy, the precursor alone first goes on depositing at 375 °C in rev-vdW-DF2. Up to 400 °C the film is etched as TiCl4 in only some functionals (350 °C in rev-vdW-DF2; 300 to 400 °C in optB88-vdW), so that may be their error. Near or below the simulated amounts of N*, DFT's layers rebuild the face or react, so their saturation is unsure, and a real face may go on reacting.", "rev-vdW-DF2": 0.0, "r²SCAN+rVV10": 0.0, "optB88-vdW": 0.0, "RPBE": 0.0}, {"member": "TiBr4", "note": "With shared crowding, 75 K. ", "rev-vdW-DF2": 0.0, "r²SCAN+rVV10": 0.0, "optB88-vdW": 0.0, "RPBE": 0.0}, {"member": "TiCl4", "note": "TiCl3 leaves as fast as its vapour pressure in the model allows at 200 °C in r²SCAN+rVV10. That rate is an upper bound, and the pressure can be several powers of ten off, so any etching, onset or end of growth there is unsure.", "rev-vdW-DF2": 0.0, "r²SCAN+rVV10": 0.0, "optB88-vdW": 0.0, "RPBE": 0.0}, {"member": "TiCpCl3", "note": "The precursor's carbon has no sink in the model's main runs, so any that stays shuts the face, and limits the growth by assumption. A lack of deposition by the precursor alone, or a window's upper end, is therefore no sign that it's stable. In the other limit, if its carbon can also become graphite with no barrier, which may be too easy, the precursor alone first goes on depositing at 425 °C in rev-vdW-DF2. Up to 400 °C the film is etched as TiCl4 in only some functionals (400 °C in rev-vdW-DF2; 300 to 325 and 375 to 400 °C in optB88-vdW), so that may be their error.", "rev-vdW-DF2": 0.0, "r²SCAN+rVV10": 0.0, "optB88-vdW": 0.0, "RPBE": 0.0}, {"member": "TiF4", "note": "TiF3 leaves as fast as its vapour pressure in the model allows at 275 to 300 °C in rev-vdW-DF2; 375 to 475 °C in r²SCAN+rVV10; 325 to 400 °C in optB88-vdW. That rate is an upper bound, and the pressure can be several powers of ten off, so any etching, onset or end of growth there is unsure. Up to 400 °C the film is etched as TiCl4 in only some functionals (350 to 400 °C in rev-vdW-DF2; 300 to 400 °C in optB88-vdW; 350 to 400 °C in RPBE), so that may be their error.", "rev-vdW-DF2": 0.0, "r²SCAN+rVV10": 0.0, "optB88-vdW": 0.0, "RPBE": 0.0}, {"member": "TiI4", "note": "With shared crowding, 75 K. TiI3 (which is assumed to be as volatile as TiBr3) leaves as fast as its vapour pressure in the model allows at 200 °C in optB88-vdW. That rate is an upper bound, and the pressure can be several powers of ten off, so any etching, onset or end of growth there is unsure. Up to 400 °C the film is etched as TiCl4 in only some functionals (400 °C in rev-vdW-DF2; 325 to 400 °C in optB88-vdW), so that may be their error. Up to 400 °C the film is etched as TiI3 (which is assumed to be as volatile as TiBr3) in only some functionals (325 to 400 °C in RPBE), so that may be their error.", "optB88-vdW": 0.0, "RPBE": 0.0}]}]}